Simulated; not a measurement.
{"property": "ideal strength in uniaxial strain", "host": "Al3Sc", "host_structure": "L1₂", "load": "uniaxial strain normal to (1 0 0)", "series": ["Ideal strengths of L1₂ Al3Sc", "The ideal strength of L1₂ crystals in uniaxial strain normal to (1 0 0)"], "definition": "The crystal is stretched along z, the normal to (1 0 0), with that plane's lattice held, as in a film on a rigid substrate. Its atoms relax, and its planes may slide. The x axis is along [0 1 0]. The ideal strength is the first peak of the true stress against the engineering strain, along a path that keeps the cell's periodicity and the symmetry that the load leaves. It is an upper bound for a crystal with no defects, and real ones usually fail far below it.", "method": "r²SCAN, PBEsol and RPBE each relaxed the crystal and followed its own path, in VASP 6.6.1 (a patched build), in a cell of 4 atoms with 2,662 k-points and Methfessel–Paxton smearing of 0.2 eV. All values are from plane waves to 600 eV and the PAW datasets Al and Sc_sv_GW. Stresses were corrected for the basis's Pulay stress. An optimiser of ours relaxed whatever the load's symmetry leaves free, until what was left should change the stress by about 1% or 0.02 GPa, though a point, even the peak, can be some 6% high where the crystal is about to give way. A fall of under 2% or 0.12 GPa isn't counted as a peak. The peak is the highest calculated point, so its strain can be off by half a step, and its stress can be about 2% low. The runs had no spin, and at the highest stress a start from parallel moments found no lower state. r²SCAN's path was tested near its highest stress, and further back if it was unstable there. The test took the phonons by finite displacements (Phonopy), at the 8 wavevectors of a supercell of 32 atoms with 108 k-points, and long waves in every direction from the elastic constants under that stress. It misses instabilities at other wavevectors, and any that has healed by that strain. Wavevectors are in the conventional cell's reciprocal vectors. A long wave's stiffness isn't given where a phonon at Γ is imaginary. There is no spin–orbit coupling, zero-point motion or temperature.", "known_errors": "Values of this sort haven't been checked against measurements. In a sample of cases, a finer k-mesh with less smearing moved most peaks by under 1%, but several metals' by up to 7%. Where a curve pauses, the mesh can also decide whether that pause counts as the first peak, and so change the value severalfold. Single points in a second code, our DFT code, on the same structures gave most peak stresses within 2%, and all over 1 GPa within 6%. A metal's first slope is less certain than its peak. ", "peak_stress_GPa": {"r2SCAN": 19.2, "PBEsol": 18.4, "RPBE": 16.3}, "agreement": "The methods span 2.9 GPa, or 16% of their mean size.", "strain_at_the_peak_percent": {"r2SCAN": 30.0, "PBEsol": 30.0, "RPBE": 30.0}, "how_the_path_ends": {"r2SCAN, PBEsol and RPBE": "The stress passes through a smooth peak."}, "earlier_instability": "In r²SCAN the path becomes unstable at about 13.2% strain and 16.0 GPa, which is 83% of its highest stress, by a soft phonon at q = (0.5, 0.5, 0.5). Beyond that the crystal would leave this path. It may fail there, or turn into a less symmetric form that carries more, which wasn't followed.", "peak_stress_over_modulus_under_this_load_r2SCAN": 0.093, "unstrained_crystal": {"space_group": "Pm-3m (221)", "conventional_cell_to_which_the_indices_refer": {"r2SCAN": {"a_ang": 4.083}, "PBEsol": {"a_ang": 4.073}, "RPBE": {"a_ang": 4.136}}, "modulus_under_this_load_from_the_elastic_constants_r2SCAN_GPa": 206, "the_same_from_a_parabola_through_the_path's_first_three_points_r2SCAN_GPa": 207, "structure_r2SCAN": {"cell_ang": [[0.0, 0.0, 4.083], [4.083, 0.0, 0.0], [0.0, 4.083, 0.0]], "atoms_ang": ["Al 2.041 2.041 0.000", "Al 0.000 2.041 2.041", "Al 2.041 0.000 2.041", "Sc 0.000 0.000 0.000"]}}, "path_r2SCAN": {"columns": ["strain_percent", "stress_GPa", "energy_meV_per_atom", "volume_change_percent", "the_Al–Al_bond_that_stretches_most_ang"], "rows": ["0.0 | 0.0 | 0.0 | 0.0 | 2.887", "1.2 | 2.4 | 1.5 | 1.2 | 2.904", "3.0 | 5.69 | 9.3 | 3.0 | 2.931", "6.0 | 10.2 | 35.0 | 6.0 | 2.975", "9.0 | 13.7 | 73.4 | 9.0 | 3.02", "12.0 | 15.5 | 120.4 | 12.0 | 3.065", "15.0 | 16.6 | 171.7 | 15.0 | 3.111", "18.0 | 17.4 | 226.0 | 18.0 | 3.158", "21.0 | 18.1 | 282.5 | 21.0 | 3.204", "24.0 | 18.7 | 341.2 | 24.0 | 3.252", "27.0 | 19.1 | 401.5 | 27.0 | 3.3", "30.0 | 19.2 | 462.6 | 30.0 | 3.348", "33.0 | 19.0 | 523.6 | 33.0 | 3.397", "36.0 | 18.6 | 583.7 | 36.0 | 3.446"]}, "tests_of_stability_r2SCAN": {"columns": ["strain_percent", "lowest_phonon", "stiffness_of_the_softest_long_wave_GPa"], "rows": ["9.0 | 3.25 THz at q = (0.5, 0.5, 0.5) | 33.0", "12.0 | 1.70 THz at q = (0.5, 0.5, 0.5) | 4.0", "15.0 | 2.03i THz at q = (0.5, 0.5, 0.5) | -1.9", "24.0 | 4.66i THz at q = (0.5, 0.5, 0.5) | –"]}, "path_PBEsol_strain_percent_and_stress_GPa": "0.0 -0.02; 1.2 2.27; 3.0 5.39; 6.0 9.63; 9.0 12.8; 12.0 14.5; 15.0 15.6; 18.0 16.4; 21.0 17.1; 24.0 17.8; 27.0 18.3; 30.0 18.4; 33.0 18.3; 36.0 18.0", "path_RPBE_strain_percent_and_stress_GPa": "0.0 0.0; 1.2 2.07; 3.0 4.86; 6.0 8.64; 9.0 11.3; 12.0 12.7; 15.0 13.7; 18.0 14.4; 21.0 15.1; 24.0 15.7; 27.0 16.1; 30.0 16.3; 33.0 16.2; 36.0 15.8", "at_the_highest_stress_r2SCAN": {"space_group": "P4/mmm (123)", "stresses_xx_yy_zz_yz_xz_xy_GPa_tension_positive": [5.59, 5.59, 19.2, 0.0, 0.0, 0.0], "bonds_in_the_cell_with_their_lengths_unstrained_and_here_ang": ["8 Al–Al: 2.89 to 3.35", "8 Al–Sc: 2.89 to 3.35", "4 Al–Sc: 2.89 to 2.89", "4 Al–Al: 2.89 to 2.89"], "structure": {"cell_ang": [[0.0, 0.0, 5.308], [4.083, 0.0, 0.0], [0.0, 4.083, 0.0]], "atoms_ang": ["Al 2.041 2.041 0.000", "Al 0.000 2.041 2.654", "Al 2.041 0.000 2.654", "Sc 0.000 0.000 0.000"]}}, "run_times": ["r²SCAN relaxation of the crystal, in VASP (4 atoms): 341 s on 16 vCPUs (AMD EPYC).", "r²SCAN relaxations along the path, in VASP (4 atoms): 821 s on 16 vCPUs (Intel Xeon).", "r²SCAN single point at the peak, and a trial of moments, in VASP (4 atoms): 227 s on 16 vCPUs (Intel Xeon).", "r²SCAN phonons and stiffness of the unstrained crystal, in VASP (32 atoms): 1,133 s on 32 vCPUs (AMD EPYC).", "r²SCAN phonons and stiffness of the strained crystal, in VASP, 4 runs (32 atoms): 1,954 to 2,648 s each on 32 vCPUs (AMD EPYC, Intel Xeon).", "PBEsol relaxation of the crystal, in VASP (4 atoms): 27 s on 16 vCPUs (AMD EPYC).", "PBEsol relaxations along the path, in VASP (4 atoms): 300 s on 16 vCPUs (AMD EPYC).", "RPBE relaxation of the crystal, in VASP (4 atoms): 42 s on 16 vCPUs (Intel Xeon).", "RPBE relaxations along the path, in VASP (4 atoms): 256 s on 16 vCPUs (Intel Xeon)."]}